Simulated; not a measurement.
{"series": "Interstitial H at the ⟨100⟩ edge dislocation in bcc elements", "what_changes": "the host", "about": "These values are gathered from the members' own records, and the series may have further members that aren't given here. A pair of members is compared in the methods that have both. The methods disagree on it if two put it in opposite orders, each by more than any stated margin, and it's otherwise too close to tell if one is within that margin. Signs are counted likewise. A percentage is null where the mean size is within the margin. Agreement between methods doesn't show that they're right.", "quantities": [{"quantity": "the binding energy at the best place found, in eV (positive for attraction)", "methods_and_checks": ["Plane-wave PAW DFT, on periodic arrays of dislocations 1 to 4 nm apart. PBEsol relaxed the structures, or RPBE those of Fe, Co and Ni, and the other methods are single points. This kind of calculation narrowly missed its check against measurements. r²SCAN gave 9 of 13 bindings within a factor of 1.5 (median error 18%), while H in Al, N in Fe, O in Ta and Ag in Al were 36 to 70% too weak. Differences between like cases had 13 of 16 signs right, but a median error of 53%, where 50% was allowed. That covers only the hosts Al, Fe, Ni, Cu, Ag, Ta and W."], "members": [{"member": "Mo", "PBEsol": 1.14, "r²SCAN": 1.14, "RPBE": 1.05}, {"member": "Ta", "PBEsol": 0.29, "r²SCAN": 0.28, "RPBE": 0.27}, {"member": "W", "PBEsol": 1.29, "r²SCAN": 1.33, "RPBE": 1.22}], "agreement": {"margin": 0.03, "all methods": {"on_each_member's_sign": {"agree": 3, "disagree": 0}, "on_each_pair's_order": {"agree": 3, "disagree": 0}}, "r²SCAN against PBEsol": {"on_each_member's_sign": {"agree": 3, "disagree": 0}, "on_each_pair's_order": {"agree": 3, "disagree": 0}, "mean_difference": 0.01, "mean_absolute_difference_as_percent_of_the_mean_size": 1.8, "mean_absolute_difference_in_changes_between_members_as_percent_of_their_mean_size": 5.0}, "RPBE against PBEsol": {"on_each_member's_sign": {"agree": 3, "disagree": 0}, "on_each_pair's_order": {"agree": 3, "disagree": 0}, "mean_difference": -0.06, "mean_absolute_difference_as_percent_of_the_mean_size": 6.6, "mean_absolute_difference_in_changes_between_members_as_percent_of_their_mean_size": 7.0}}}]}